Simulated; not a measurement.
{"formula": "CsGaCr2O8", "space_group": "C2/m", "property": "orbital make-up of the electronic states", "method": {"name": "r²SCAN, with Löwdin's projections of the states", "program": "our DFT code", "known_error": "In our tests on 61 crystals, our DFT code and VASP agreed within 0.05 eV on a centre and 1 point on a share nine times in ten, but another choice of orbitals often changes a share by 10 to 60% of itself, and typically moves a centre by 0.1 eV, or by 0.3 for an early metal's d and 0.7 for a metal's p."}, "notes": ["Our DFT code projects the states on free atoms' orbitals, made orthogonal by Löwdin's method, and our own script averages over energy, so counts and shares are approximate.", "A shell's centre is the mean energy of the middle 80% of its filled states, over all its element's atoms, and its marks are the means around their 10% and 90% points. Its count includes its share of the bonds, so a formally empty shell has one too.", "What a shell has below the lowest energy that is counted, as in the 2s bands of N, O and F, is left out, so its count can be short.", "Energies are from the valence-band top, and states are counted down to −12 eV, or −17 for Cs 5p and Ga 4s. A shell may have gaps between its marks, so its centre is a mean and needn't be a level. Weight in a distant band can pull a mark far out, and the centre too.", "The shares of the highest filled and the lowest empty state are means over any states that are degenerate with them. Those within 0.3 eV can differ, since a flatter band nearby can outweigh that state.", "The rest of the states lies in shells that aren't named, such as most elements' outer s, or in no orbital, as between the atoms. Most metals' empty p shells aren't projected on, so their neighbours' counts and shares take in part of that weight.", "The empty d shell of Cs isn't projected on, so the other atoms' shares take in part of that weight.", "These states are calculated without spin–orbit coupling, which would split Cs 5p.", "The remaining notes are on the crystal's structure and ground state.", "In a chromate or an alkali metal's vanadate, the gap in r²SCAN can be too wide, as four were by 15 to 23% in our tests."], "values": {"filled_shells": {"Cs 5p": {"electrons_per_atom": 5.9, "centre_eV": -5.5, "lower_mark_eV": -5.6, "upper_mark_eV": -4.1}, "Ga 4s": {"electrons_per_atom": 0.4, "centre_eV": -6.3, "lower_mark_eV": -6.4, "upper_mark_eV": -4.7}, "Ga 4p": {"electrons_per_atom": 0.7, "centre_eV": -4.33, "lower_mark_eV": -4.9, "upper_mark_eV": -2.0}, "Cr 3d": {"electrons_per_atom": 3.9, "centre_eV": -3.61, "lower_mark_eV": -5.0, "upper_mark_eV": -2.6}, "O 2p": {"electrons_per_atom": 4.7, "centre_eV": -2.13, "lower_mark_eV": -4.6, "upper_mark_eV": -0.4}}, "shares_within_0.3_eV_of_the_valence_band_top_percent": {"O 2p": 99, "the rest": 1}, "shares_within_0.3_eV_of_the_conduction_band_bottom_percent": {"Cr 3d": 56, "O 2p": 34, "Ga 4s": 3, "Ga 4p": 1, "the rest": 6}, "shares_of_the_highest_filled_state_percent": {"O 2p": 99, "the rest": 1}, "shares_of_the_lowest_empty_state_percent": {"Cr 3d": 57, "O 2p": 30, "Ga 4s": 5, "Ga 4p": 2, "the rest": 6}}, "structure": {"cell": {"a": 8.659, "b": 5.453, "c": 8.467, "beta": 96.25}, "sites": [["Cs", "2a", 0, 0, 0], ["Ga", "2c", 0, 0, 0.5], ["Cr", "4i", 0.3773, 0, 0.6847], ["O", "4i", 0.2264, 0, 0.5512], ["O", "4i", 0.3272, 0, 0.8611], ["O", "8j", 0.017, 0.2498, 0.3368]], "relaxed_in": "r²SCAN", "starting_structure": "a guess, made by putting other elements into a known structure and scaling its cell"}, "ground_state": {"method": "r²SCAN", "program": "our DFT code", "energy_above_hull_meV_per_atom": 0, "magnetic_order": "none"}, "notes_on_the_results": {"notes": ["The highest energy at which Cs 5p holds most of the states is −5.38 eV, and the next band begins 0.45 eV above that."]}, "run_times": {"this_property": ["Our DFT code, r²SCAN single point with density of states (12 atoms, 108 k-points, 1,008-point k-mesh for the density of states): 13 s on 16 vCPUs (AMD EPYC)."]}}